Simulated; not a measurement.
{"series": "Adsorption of TiCl4 on β-Ga₂O₃(010)", "what_changes": "how the surface is ended", "about": "These values are gathered from the members' own records, and the series may have further members that aren't given here. A pair of members is compared in the methods that have both. The methods disagree on it if two put it in opposite orders, each by more than any stated margin, and it's otherwise too close to tell if one is within that margin. Signs are counted likewise. A percentage is null where the mean size is within the margin. Agreement between methods doesn't show that they're right.", "quantities": [{"quantity": "adsorption energy, in eV", "methods_and_checks": ["Plane-wave PAW DFT, with one adsorbate in a periodic slab's cell. A learned potential proposed the poses, r²SCAN+rVV10 relaxed the best, and the other functionals took its lowest structure, which they relaxed again on metals and left as it was elsewhere, so another form may be lower in them. Each value is for the lowest structure found in which the adsorbate stays whole, counted from the clean slab and the free adsorbate, and is negative for binding. A member that reacted in every start, or in effect in its lowest structure, is missing. Reactions weren't searched for and no barrier was calculated, so a member with no remark on a lower product may be only metastable too. Members can also differ in their cell, as each one's coverage shows, and unlike surfaces in their slab's thickness and in how fully they're ended."], "members": [{"member": "bare β-Ga₂O₃(010)", "note": "0.7 per nm²; Ti bonded to the surface's O at 1.93 Å, with 2 Ti–Cl bonds much stretched, with 1 Ga–O bond of the slab opened; counted from a metastable form of the clean slab; its class is unchecked against measurements; its own record has a doubt", "r²SCAN+rVV10": -3.4, "rev-vdW-DF2": -2.91, "RPBE-D3": -2.73, "HSE06-D3": -3.58, "ωB97M-V": -3.47}, {"member": "fluorinated β-Ga₂O₃(010), with 2.9 terminal F and 8.7 bridging F per nm²", "note": "0.7 per nm²; Ti bonded to the surface's F at 2.00 Å; counted from a metastable form of the clean slab; its class is unchecked against measurements", "r²SCAN+rVV10": -1.5, "rev-vdW-DF2": -1.15, "RPBE-D3": -0.86, "HSE06-D3": -1.47, "ωB97M-V": -1.44}, {"member": "hydroxylated β-Ga₂O₃(010), with 5.8 terminal OH and 5.8 bridging OH per nm²", "note": "0.7 per nm²; Ti bonded to the surface's O at 2.08 Å, hydrogen-bonded; counted from a metastable form of the clean slab; its class is unchecked against measurements", "r²SCAN+rVV10": -1.85, "rev-vdW-DF2": -1.52, "RPBE-D3": -1.47, "HSE06-D3": -1.96, "ωB97M-V": -1.87}], "agreement": {"margin": 0.05, "all methods": {"on_each_member's_sign": {"agree": 3, "disagree": 0}, "on_each_pair's_order": {"agree": 3, "disagree": 0}}, "rev-vdW-DF2 against r²SCAN+rVV10": {"on_each_member's_sign": {"agree": 3, "disagree": 0}, "on_each_pair's_order": {"agree": 3, "disagree": 0}, "mean_difference": 0.39, "mean_absolute_difference_as_percent_of_the_mean_size": 17.3, "mean_absolute_difference_in_changes_between_members_as_percent_of_their_mean_size": 8.4}, "RPBE-D3 against r²SCAN+rVV10": {"on_each_member's_sign": {"agree": 3, "disagree": 0}, "on_each_pair's_order": {"agree": 3, "disagree": 0}, "mean_difference": 0.563, "mean_absolute_difference_as_percent_of_the_mean_size": 25.0, "mean_absolute_difference_in_changes_between_members_as_percent_of_their_mean_size": 15.3}, "HSE06-D3 against r²SCAN+rVV10": {"on_each_member's_sign": {"agree": 3, "disagree": 0}, "on_each_pair's_order": {"agree": 3, "disagree": 0}, "mean_difference": -0.0867, "mean_absolute_difference_as_percent_of_the_mean_size": 4.7, "mean_absolute_difference_in_changes_between_members_as_percent_of_their_mean_size": 11.1}, "ωB97M-V against r²SCAN+rVV10": {"on_each_member's_sign": {"agree": 3, "disagree": 0}, "on_each_pair's_order": {"agree": 3, "disagree": 0}, "mean_difference": -0.01, "mean_absolute_difference_as_percent_of_the_mean_size": 2.2, "mean_absolute_difference_in_changes_between_members_as_percent_of_their_mean_size": 6.8}}}]}